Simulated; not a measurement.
{"property": "segregation of a dopant, solute or vacancy to a planar fault", "host": "GaP", "host_structure": "zinc-blende", "fault": "antiphase boundary on (1 1 0)", "guest": "Mn on a site of Ga, at a charge of −1", "series": ["Guests on sites of Ga at the antiphase boundary on (1 1 0) in zinc-blende GaP"], "definition": "A segregation energy is that of the cell with the guest at a site, less that with it at the reference, 8.7 Å from the fault's middle. A negative one means that the fault binds the guest. The two elements change places across the boundary, so that as built like atoms bond, as many of each. As the clean fault relaxed, its two sides moved 0.4 Å sideways from the ideal structure's. The cell has a uniform background of opposite charge, and no free carriers. The record is for this charge alone, which needn't be the stable one.", "method": "r²SCAN in VASP 6.6.1, with plane waves and PAW, in a fixed periodic cell of 216 sites, in which the faults lie 17 Å apart and the guest 10.9 Å from its images. The learned potential PET-MAD, which knows no charge, relaxed 20 starts, with the guest or its neighbours pushed off each site. r²SCAN relaxed every atom, from each ideal site, shaken and without symmetry. It took the PAW files P, Ga and Mn_pv, and our own optimiser moved the atoms. Any Bader charges are critic2's, on VASP's grid, and any moments are within the PAW spheres. The plane waves had a cutoff of 350 eV, with Gaussian smearing of 0.01 eV, and energies are taken to zero width. The k-mesh was 2×2×1, shifted off Γ. Each final structure was run with and without spin, unless it had closed shells and a gap of over 0.4 eV, and the lower state kept. HSE06 and PBEsol repeated the main sites as single points on r²SCAN's structures, at 350 and 350 eV. The structures were scaled by 1.001 for PBEsol, which brings the pure host to that functional's own volume. HSE06 began from r²SCAN's spin, at the one k-point (¼, ¼, ¼) and with a coarser grid for the orbitals, and its energies add r²SCAN's change from those to its own mesh and grid. There is no spin–orbit coupling, and no vibration or temperature. Neighbours are listed out to 2.89 Å, or to 1.22 times the nearest one's distance if that is more. The clean fault's and the perfect crystal's values are from smaller cells, with their own meshes and cutoffs. VASP's warning BRMIX is harmless where it comes from starting a charged cell with neutral atoms' densities.", "known_errors": "No segregation energy has been checked against a measurement. Wider or longer cells moved ten guests' energies by 0.003 eV (3%) on average, and at most by 0.019. A search with about three times the starts, and harder shakes, changed one of 32 cases drawn at random by over 0.01 eV: an interstitial H, by 0.08. None of those guests had a lone pair. Any checks and tests that are quoted were made in another program, our DFT code, on like cells. On 33 cases in semiconductors, the two programs' segregation energies differed on average by 0.005 eV (2%) in r²SCAN and 0.004 (2%) in HSE06, and at most by 0.04 of 1.5 eV.", "doubts": ["Some of these results are doubtful; see the notes after them."], "segregation_energy_on_the_site_nearest_the_fault's_middle_eV": {"r2SCAN": 0.479, "HSE06": 0.529, "PBEsol": 0.377}, "agreement": "The methods agree on the sign. They span 0.152, or 33% of their mean size.", "lowest_site_near_the_fault": {"height_ang": -2.88, "segregation_energy_eV": {"r2SCAN": -0.125, "HSE06": -0.133, "PBEsol": -0.113}}, "sites": [{"height_ang": -0.92, "segregation_energy_eV": {"r2SCAN": 0.479, "HSE06": 0.529, "PBEsol": 0.377}, "r2SCAN": {"without_the_guest": {"neighbours_ang": "1 P at 2.362, 2 P at 2.398, 1 Ga at 2.407"}, "neighbours_ang": "1 P at 2.366, 2 P at 2.386, 1 Ga at 2.467", "move_off_the_site_ang": 0.18, "bader_charge_e": 0.8, "moment_muB": 4.07, "gap_on_a_mesh_that_misses_the_band_edges_eV": 0.86}}, {"height_ang": -2.88, "segregation_energy_eV": {"r2SCAN": -0.125, "HSE06": -0.133, "PBEsol": -0.113}, "r2SCAN": {"without_the_guest": {"neighbours_ang": "2 P at 2.364, 1 P at 2.380, 1 P at 2.406"}, "neighbours_ang": "2 P at 2.399, 1 P at 2.416, 1 P at 2.424", "move_off_the_site_ang": 0.04, "bader_charge_e": 1.0, "moment_muB": 4.15, "gap_on_a_mesh_that_misses_the_band_edges_eV": 1.25}}, {"height_ang": -4.86, "segregation_energy_eV": {"r2SCAN": 0.016}, "r2SCAN": {"without_the_guest": {"neighbours_ang": "1 P at 2.353, 1 P at 2.359, 2 P at 2.367"}, "neighbours_ang": "2 P at 2.389, 2 P at 2.394", "move_off_the_site_ang": 0.01, "bader_charge_e": 1.0, "moment_muB": 4.12, "gap_on_a_mesh_that_misses_the_band_edges_eV": 1.3}}, {"height_ang": -6.76, "segregation_energy_eV": {"r2SCAN": -0.054}, "r2SCAN": {"without_the_guest": {"neighbours_ang": "2 P at 2.367, 2 P at 2.375"}, "neighbours_ang": "2 P at 2.398, 2 P at 2.412", "move_off_the_site_ang": 0.01, "bader_charge_e": 1.0, "moment_muB": 4.15, "gap_on_a_mesh_that_misses_the_band_edges_eV": 1.45}}, {"height_ang": 8.7, "role": "the reference", "stands_at_eV": 0.0, "r2SCAN": {"without_the_guest": {"neighbours_ang": "2 P at 2.361, 2 P at 2.368"}, "neighbours_ang": "4 P at 2.394", "move_off_the_site_ang": 0.0, "bader_charge_e": 1.0, "moment_muB": 4.14, "gap_on_a_mesh_that_misses_the_band_edges_eV": 1.52}}], "clean_fault_r2SCAN": {"energy_mJ_per_m2": 569, "expansion_along_the_normal_ang": 0.016, "volume_for_each_site_ang3": 20.44}, "perfect_crystal_r2SCAN": {"space_group": "F-43m (216)", "unstrained_cell_to_which_the_indices_refer": {"a_ang": 5.466, "b_ang": 5.466, "c_ang": 5.466, "alpha": 90.0, "beta": 90.0, "gamma": 90.0}, "bulk_modulus_at_fixed_shape_and_sites_GPa": 91, "unstrained_gap_on_its_own_denser_mesh_eV": 1.9}, "structures_r2SCAN": {"about": "The atoms are those nearest the guest, in Å from it, with z along the fault's normal.", "cell_ang": [[0.0, 10.933, 0.0], [-11.596, 0.0, 0.0], [0.0, 0.0, 34.819]], "at_a_height_of_-0.92_ang": ["Mn 0.000 0.000 0.000", "P 0.002 -1.400 -1.907", "P -1.973 1.337 0.109", "P 1.975 1.336 0.108", "Ga 0.002 -1.623 1.859", "P -1.950 2.410 2.029", "P 1.954 2.410 2.028", "Ga 0.002 -0.026 -3.791", "Ga -1.922 -2.724 -1.826", "Ga 1.926 -2.724 -1.826", "Ga -1.951 2.761 -1.799", "Ga 1.954 2.761 -1.799", "Ga -3.857 -0.100 0.142", "Ga 3.860 -0.100 0.142", "P 0.002 -0.447 3.961", "P -1.922 -3.090 2.029", "P 1.926 -3.089 2.028", "Ga 0.002 3.798 1.981"], "at_the_reference": ["Mn 0.000 0.000 0.000", "P 0.001 1.392 1.946", "P 1.949 -1.391 -0.003", "P 0.000 1.391 -1.950", "P -1.950 -1.392 -0.003", "Ga 0.001 0.024 3.833", "Ga 0.001 0.024 -3.838", "Ga -3.851 -0.032 -0.003", "Ga 3.852 -0.033 -0.003", "Ga -1.914 2.733 1.953", "Ga 1.916 2.733 1.953", "Ga 1.916 2.731 -1.959", "Ga -1.947 -2.740 1.915", "Ga -1.915 2.732 -1.959", "Ga 1.950 -2.740 1.915", "Ga -1.947 -2.740 -1.921", "Ga 1.949 -2.740 -1.921"]}, "notes_on_the_results": {"doubts": ["The two farthest sites differ by 0.054 eV, or 11% of the largest energy near the fault, so the reference is that uncertain."]}, "run_times": ["r²SCAN relaxation of the perfect crystal, in VASP (2 atoms): 101 s on 16 vCPUs (AMD EPYC).", "a search of a boundary's structures on the learned potential PET-MAD (36 atoms): 53 s on 16 vCPUs (AMD EPYC).", "r²SCAN relaxation of a fault, with single points of it and of the perfect crystal, in VASP (36 atoms): 2,203 s on 32 vCPUs (AMD EPYC).", "a search of a guest's sites and forms on the learned potential PET-MAD (216 atoms): 70 s on 16 vCPUs (Intel Xeon).", "r²SCAN runs of the wide cell without a guest, in VASP, 2 runs (216 atoms): 479 to 2,933 s each on 32 vCPUs (AMD EPYC).", "r²SCAN relaxation and single point of a guest at one site, in VASP, 5 runs (216 atoms): 5,605 to 10,333 s each on 32 vCPUs (AMD EPYC, Intel Xeon).", "HSE06 single points on r²SCAN's structures, in VASP, 3 runs (216 atoms): 4,367 to 5,106 s each on 32 vCPUs (AMD EPYC).", "PBEsol search for the perfect crystal's volume, in VASP (2 atoms): 11 s on 16 vCPUs (AMD EPYC).", "PBEsol single points on r²SCAN's structures, in VASP, 3 runs (216 atoms): 947 to 1,297 s each on 32 vCPUs (AMD EPYC)."]}